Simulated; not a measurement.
{"formula": "BaPdGa4", "space_group": "Pmma", "property": "Bader charges", "method": {"name": "r²SCAN, with Bader's analysis of the density", "program": "our DFT code", "known_error": "In our tests on over 100 crystals, our DFT code's and VASP's mean charges of an element differed by 0.01 e in the median, and by about 0.3 e at most, in perchlorates, where our DFT code's match a calculation with all the electrons."}, "notes": ["Sites are numbered by element in the order of the structure's list, and are given only where an element's atoms differ by 0.05 e or more.", "A Bader charge is not an oxidation state: in a salt it's usually smaller, and in an alloy it also counts how the atoms share the space.", "Our own script averages the atoms' charges, and gives any maximum of the density on a bond between two like atoms of a non-metal or metalloid to those atoms.", "Electrons between the atoms, as in an electride, count as an atom's unless the density has a maximum there."], "values": {"mean_charges_e": {"Ba": 1.21, "Pd": -0.97, "Ga": -0.06}, "charges_of_unlike_sites_e": {"Ga1": 0.21, "Ga2": -0.12, "Ga3": -0.17}, "mean_basin_volumes_Å3": {"Ba": 27.9, "Pd": 20.6, "Ga": 20.4}}, "structure": {"cell": {"a": 7.889, "b": 4.145, "c": 7.958}, "sites": [["Ba", "2e", 0.25, 0, 0.4016], ["Pd", "2e", 0.25, 0, 0.8282], ["Ga", "2a", 0, 0, 0], ["Ga", "2f", 0.25, 0.5, 0.063], ["Ga", "4j", 0.0615, 0.5, 0.7415]], "relaxed_in": "r²SCAN", "starting_structure": "a guess, made by putting other elements into a known structure and scaling its cell"}, "ground_state": {"method": "r²SCAN", "program": "our DFT code", "energy_above_hull_meV_per_atom": 96, "magnetic_order": "none"}, "run_times": {"this_property": ["Our DFT code, r²SCAN single point with Bader charges (12 atoms, 350 k-points): 12 s on 16 vCPUs (AMD EPYC)."]}}